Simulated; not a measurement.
{"formula": "Fr2Cu3ZrF12", "space_group": "R-3m", "property": "magnetic ground state among collinear orders", "method": {"name": "r²SCAN", "program": "dft", "known_error": "On insulators without a U in our tests, it told rightly whether a magnet has a net moment or is an antiferromagnet in 124 of 135, missed measured ordered moments by 0.4 μB on average, and gave an order to 9 of 22 that really have none."}, "notes": ["The moments are spins alone, and a site's is that within a sphere whose radius is about 0.4 of its atom's shortest bond.", "A label such as F1 counts that element's sites, in the structure's order.", "The values with spin–orbit coupling rest on a further run, with no atom moved and the spins started along c. All the others leave it out.", "Nearly all the compounds of Fr from which the hull is built are copies of like elements' compounds, so a missing competing phase is likelier than usual."], "caution": "Some of these results are doubtful; see the notes after them.", "structure": {"cell": {"a": 7.168, "c": 20.648}, "sites": [["Fr", "6c", 0, 0, 0.3942], ["Cu", "9d", 0.5, 0, 0.5], ["Zr", "3a", 0, 0, 0], ["F", "18h", 0.129, 0.871, 0.179], ["F", "18h", 0.1349, 0.8651, 0.9456]], "relaxed_in": "r²SCAN", "starting_structure": "a guess, made by putting other elements into another crystal's structure, with its cell estimated from like compounds, by learned potentials and a fit to DFT's volumes"}, "values": {"magnetic_order": "ferrimagnetic", "kind_of_order_is_decided_in_this_method": false, "net_moment_μB_per_formula_unit": 1.0, "magnetisation_T": 0.038, "site_moments_μB": {"Cu": [0.76, -0.73], "F1": [0.1, 0.0]}, "with_spin_orbit": {"sizes_of_spin_moments_μB": {"Cu": 0.75}, "net_spin_moment_μB_per_formula_unit": 1.0}, "without_it_on_the_same_k_points": {"sizes_of_spin_moments_μB": {"Cu": 0.75}, "net_spin_moment_μB_per_formula_unit": 1.0}, "list_of_orders": [{"order": "spins opposed in 2/3 of the Cu–Cu pairs at 3.58 Å, 2/3 at 6.21 Å and 13% at 7.17 Å", "energy_meV_per_magnetic_atom": -34}, {"order": "the ground state's order (spins opposed in 2/3 of the Cu–Cu pairs at 3.58 Å, 2/3 at 6.21 Å and 27% at 7.17 Å)", "energy_meV_per_magnetic_atom": -34}, {"order": "spins opposed in 2/3 of the Cu–Cu pairs at 3.58 Å, 1/3 at 6.21 Å and 53% at 7.17 Å", "energy_meV_per_magnetic_atom": -33}, {"order": "spins opposed in 1/3 of the Cu–Cu pairs at 3.58 Å, 2/3 at 6.21 Å and 2/3 at 7.17 Å", "energy_meV_per_magnetic_atom": -18.0}, {"order": "parallel spins", "energy_meV_per_magnetic_atom": 0}]}, "ground_state": {"method": "r²SCAN", "program": "dft", "energy_above_hull_meV_per_atom": 0}, "notes_on_the_results": {"notes": ["By their coarse meshes of k-points, the list's energies can be several meV off.", "The magnetic order is undecided, since the lowest states are too close to rank with confidence. One of them has opposed spins and no net moment, and the values are for another. Spins are opposed in 2/3 of the Cu–Cu pairs at 3.58 Å. The pairs that F bridges at over 140° are Cu–F–Cu at 3.58 Å (142°), 2/3 opposed.", "This is the lowest state found from seven collinear starts. The list's distances and energies, per Cu, are from rougher runs with fewer k-points, on the structure relaxed from parallel spins. With the two compared states relaxed and with the full k-points, this state lies 36 meV per Cu below parallel spins. The gap depends on the order: in r²SCAN and on the same k-points, another state, with opposed spins and no net moment, has a gap that is 0.18 eV wider. The list leaves out further states, from 0.0 up.", "By our own fit to the orders' energies, the Cu–Cu pairs at 3.58 Å favour opposed spins, yet this order has 1/3 of them parallel. So a non-collinear order, which this search leaves out, is likely to be lower.", "In its magnetic order, a distortion shifts atoms by up to 0.02 Å, which is averaged out in the structure that is given.", "Without a U, the gap in r²SCAN of a compound with moments on an open d shell can be several times too narrow."]}}